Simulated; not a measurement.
{"formula": "Zr3Ti2Sn3", "space_group": "P6_3/mcm", "property": "orbital make-up of the electronic states", "method": {"name": "r²SCAN, with Löwdin's projections of the states", "program": "our DFT code", "known_error": "In our tests on 61 crystals, our DFT code and VASP agreed within 0.05 eV on a centre and 1 point on a share nine times in ten, but another choice of orbitals often changes a share by 10 to 60% of itself, and typically moves a centre by 0.1 eV, or by 0.3 for an early metal's d and 0.7 for a metal's p."}, "notes": ["Our DFT code projects the states on free atoms' orbitals, made orthogonal by Löwdin's method, and our own script averages over energy, so counts and shares are approximate.", "A shell's centre is the mean energy of the middle 80% of its filled states, over all its element's atoms, and its marks are the means around their 10% and 90% points. Its count includes its share of the bonds, so a formally empty shell has one too.", "Energies are from the Fermi level, and states are counted down to −17 eV. A shell may have gaps between its marks, so its centre is a mean and needn't be a level. Weight in a distant band can pull a mark far out, and the centre too.", "Densities of states are of both spins, and are converged to about 5%, except beside narrow peaks and in dips. Those at the Fermi level are averaged over about 0.1 eV, so beside a steep edge they take in its tail.", "The rest of the states lies in shells that aren't named, such as most elements' outer s, or in no orbital, as between the atoms. Most metals' empty p shells aren't projected on, so their neighbours' counts and shares take in part of that weight.", "These states are calculated without spin–orbit coupling, which would split Sn 5p."], "values": {"filled_shells": {"Zr 4d": {"electrons_per_atom": 3.1, "centre_eV": -1.74, "lower_mark_eV": -4.9, "upper_mark_eV": -0.5}, "Ti 3d": {"electrons_per_atom": 2.9, "centre_eV": -1.3, "lower_mark_eV": -3.9, "upper_mark_eV": -0.2}, "Sn 5s": {"electrons_per_atom": 1.3, "centre_eV": -8.06, "lower_mark_eV": -9.4, "upper_mark_eV": -5.1}, "Sn 5p": {"electrons_per_atom": 3.1, "centre_eV": -2.88, "lower_mark_eV": -5.3, "upper_mark_eV": -1.3}}, "states_at_the_fermi_level_per_eV_per_atom": 0.54, "mean_states_per_eV_per_atom_in_ranges_from_the_fermi_level": {"−1.5 to 0 eV": 0.88, "−0.3 to 0 eV": 0.56, "0 to 0.3 eV": 0.63, "0 to 1.5 eV": 0.78}, "shares_at_the_fermi_level_percent": {"Ti 3d": 49, "Zr 4d": 41, "Sn 5p": 4, "the rest": 5}, "states_at_the_fermi_level_per_eV_per_atom_of_its_element": {"Zr 4d": 0.6, "Ti 3d": 1.06, "Sn 5s": 0.003, "Sn 5p": 0.065}}, "structure": {"cell": {"a": 8.323, "c": 5.591}, "sites": [["Zr", "6g", 0.2425, 0, 0.25], ["Ti", "4d", "1/3", "2/3", 0], ["Sn", "6g", 0.5999, 0, 0.25]], "relaxed_in": "r²SCAN", "starting_structure": "a guess, made by putting other elements into another crystal's structure, and relaxing or resizing it with learned potentials"}, "ground_state": {"method": "r²SCAN", "program": "our DFT code", "energy_above_hull_meV_per_atom": 0, "magnetic_order": "none"}, "notes_on_the_results": {"notes": ["Within 1.5 eV of the Fermi level the density of states, per eV and atom and averaged over about 0.1 eV, is highest (1.51) at −1.40 eV. It stays above half of that from −1.78 to −0.48 eV, which reaches beyond those 1.5 eV. Within 1.5 eV of the Fermi level it is lowest (0.45) at +0.80 eV."]}, "run_times": {"this_property": ["Our DFT code, r²SCAN single point with density of states (16 atoms, 175 k-points, 972-point k-mesh for the density of states): 28 s on 16 vCPUs (AMD EPYC)."]}}